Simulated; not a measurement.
{"material": "Cc Cu₂SnS₃(010) on Fddd Sc₂Se₃(001)", "family": "junctions of semiconductors and insulators", "design": {"substrate": "Sc2Se3", "film": "Cu2SnS3", "fit": 1}, "method": "One abrupt interface between two stoichiometric slabs in vacuum, at 0 K, with the film strained to the substrate. Indices are on the axes of each space group's standard setting. Each crystal was relaxed beforehand in r²SCAN+rVV10 in VASP. The learned potential PET-MAD ranked its faces and endings, and with D3 chose the arrangement, and but for magnetic metals and some other magnets set the film's thinning and inner displacements and each slab's far face, which DFT holds as they are. r²SCAN+rVV10 in our DFT code (PAW, 480 eV, dipole correction) relaxed up to 6 Å on each side of the interface, and the same atoms of each slab alone, for up to three pairs of endings. The values are those of the pair with the highest work of separation less the cost of its two cuts, which is the potential's less what the bare slabs gain in DFT. Band edges are those of the unstrained bulk crystals in HSE06, plus any spin–orbit shift from r²SCAN in VASP, lined up by the atoms' potentials in each slab's middle, and followed to the interface along any field there.", "check_against_measurements": {"summary": "The valence offsets were compared with published measurements on 103 pairs, whatever face was measured, and the conduction offsets on 40, many of them derived from measured gaps. They were 0.91 and 0.93 eV off (root mean square). Half of the valence offsets were within 0.38 eV, but 19 missed by over 1 eV, and the worst by 3.9 eV. Sorted afterwards, those with a face that is said to be made neutral by a partly filled plane, or with a warning of a field, did no better than predicting no change, and those with a gap of over 6 eV were about 1.2 eV off. The work and the dipole are unchecked. About a fifth of the library was added after this comparison: most of its magnets, ordered alloys and semimetals, every crystal of over 24 atoms, and those with Pr, Nd or a noble gas.", "properties": {"valence offset": {"bar": "missed, with a mean error in a change of 0.92 eV, against a bar of 0.35 and 1.76 for predicting no change", "least_change_taken_as_resolved": "0.95 eV"}, "conduction offset": {"bar": "missed, with a mean error in a change of 0.70 eV, against a bar of 0.35 and 1.42 for predicting no change", "least_change_taken_as_resolved": "0.95 eV"}}}, "known_limit": "Our DFT code often warns that a k-mesh, which is shifted off Γ, lacks the crystal's symmetry. For 107 bulk crystals with that warning, the HSE06 gaps were within 0.1 eV of VASP's. Its effect on the slabs is untested.", "warnings": ["Nothing tests how far the two crystals would react in time, or whether this interface could be grown. Other faces, endings or oxygen contents can give very different values."], "caution": "Some of these results are doubtful; see the notes after them.", "substrate": {"formula": "Sc2Se3", "space_group": "Fddd", "lattice_lengths_A": [7.689, 10.84, 23.003], "face": "(001)", "cells_in_the_ending": 1, "outer_planes_before_relaxing": "ScSe₂, Sc₂Se₂ at 1.9 Å", "on_the_relaxed_bare_face": "each element's outermost atom lies at a depth of 0.0 Å for Se and 0.3 Å for Sc", "hse06_gap_eV": 1.25, "r2scan_rvv10_gap_without_spin_orbit_coupling_eV": 0.9, "spin_orbit_coupling_included": true, "bare_ionisation_energy_eV": 5.45, "bare_electron_affinity_eV": 4.2}, "film": {"formula": "Cu2SnS3", "space_group": "Cc", "lattice_lengths_A": [6.613, 11.466, 6.634], "face": "(010)", "cells_in_the_ending": 1, "outer_planes_before_relaxing": "CuSnS₂, Cu₂S₂ at 1.9 Å", "on_the_relaxed_bare_face": "each element's outermost atom lies at a depth of 0.0 Å for S, 0.7 Å for Cu and 0.8 Å for Sn", "note": "The lattice lengths are the unstrained crystal's, and the bare levels the strained film's.", "hse06_gap_eV": 0.6, "r2scan_rvv10_gap_without_spin_orbit_coupling_eV": 0.04, "spin_orbit_coupling_included": true, "bare_ionisation_energy_eV": 5.61, "bare_electron_affinity_eV": 5.01}, "fit": "1 cell of Cu₂SnS₃(010) on 1 of Sc₂Se₃(001), with [100] along [110], in 41.7 Å² and 88 atoms; the film is strained by +0.7% and +0.1% in the plane and −0.2% along its normal", "values": {"valence_offset_eV": 0.34, "conduction_offset_eV": -0.3, "work_of_separation_J_per_m2": 1.17, "shortest_distance_across_A": 2.58, "interface_dipole_eV": 0.5, "alignment": "straddling (type I), with the lower conduction edge in Cu₂SnS₃ and the higher valence edge in Cu₂SnS₃"}, "standard_errors": {}, "definitions": {"valence_offset_eV": "The film's valence edge less the substrate's.", "conduction_offset_eV": "The film's conduction edge less the substrate's.", "work_of_separation_J_per_m2": "The energy to part the interface into two relaxed slabs, with the film still strained.", "shortest_distance_across_A": "The shortest distance between an atom of the substrate and one of the film.", "interface_dipole_eV": "How far joining raises the film's levels against the substrate's, from where a common vacuum level puts them."}, "search": ["the learned potential PET-MAD, with D3's dispersion, relaxed 32 placings of 2 pairs of endings, and has a work of separation of 1.26 J/m² for this one", "Sc₂Se₃ ends, before relaxing and in one cell of its face, in ScSe₂, Sc₂Se₂ at 1.9 Å", "Cu₂SnS₃ ends, before relaxing and in one cell of its face, in CuSnS₂, Cu₂S₂ at 1.9 Å"], "other_endings": ["in the same DFT with Cu₂SnS₃ ending in CuS, CuSnS₂ at 2.0 Å (the cut goes through a plane of Cu₂S₂, and leaves it partly filled, with CuS), which ranks 0.49 J/m² behind: valence offset −0.23 eV, conduction offset −0.88 eV, dipole +0.11 eV and work of separation 0.68 J/m², with a bare ionisation energy of 5.80 eV for Cu₂SnS₃ and Cu–Se nearest across (its joined cell's furthest atom, of Cu, moved 0.61 Å)"], "bonding": "shortest distance across 2.58 Å (Sn–Se, the film's atom first); contacts within 1.17 times their covalent radii and 0.7 Å of both atoms' shortest: Sn–Se 2.4 per nm² at 2.58 Å, Cu–Se 2.4 per nm² at 2.63 Å, S–Sc 4.8 per nm² at 2.66–2.68 Å, Cu–Sc 2.4 per nm² at 2.70 Å", "structure": {"cell_A": [[6.645, 0.0, 0.0], [2.197, 6.271, 0.0], [0.0, 0.0, 57.6]], "symbols": "Sc Se Se Sc Se Se Sc Se Se Sc Sc Se Se Sc Se Se Sc Se Se Sc Sc Se Se Sc Se Se Sc Se Se Sc Sc Se Se Sc Se Se Sc Se Se Sc Cu S S Sn S Cu Cu S Sn S S Cu Cu S S Sn S Cu Cu S Sn S S Cu Cu S S Sn S Cu Cu S Sn S S Cu Cu S S Sn S Cu Cu S Sn S S Cu", "substrate_atoms": 40, "positions_from_the_learned_potential_A": [[4.42, 3.14, 7.1], [6.49, 4.61, 6.73], [2.34, 1.65, 6.73], [7.74, 3.14, 8.58], [5.55, 1.52, 8.73], [3.29, 4.76, 8.74], [3.32, 0.01, 8.59], [2.23, 1.61, 10.54], [6.62, 4.67, 10.54], [4.42, 3.14, 10.64], [7.74, 3.14, 12.49], [3.31, 4.67, 12.52], [5.53, 1.6, 12.52], [6.64, 0.0, 14.38], [6.64, 4.69, 14.4], [2.2, 1.58, 14.4], [4.42, 3.14, 14.43], [5.57, 1.55, 16.29], [3.28, 4.72, 16.29], [7.74, 3.14, 16.31], [0.0, 0.0, 18.24], [2.18, 1.58, 18.27], [6.66, 4.69, 18.27], [3.32, 0.0, 20.13], [3.3, 4.72, 20.15], [5.54, 1.55, 20.15], [1.1, 3.14, 20.18], [6.63, 4.74, 22.04], [2.21, 1.53, 22.04], [8.84, 6.27, 22.06], [5.54, 6.27, 23.98], [5.54, 1.51, 24.03], [3.34, 4.7, 23.96], [4.39, 3.19, 25.86], [2.23, 1.54, 25.89], [6.62, 4.68, 25.88], [2.26, 6.19, 25.88], [3.3, 4.65, 27.78], [5.45, 1.49, 27.68], [5.45, 6.19, 27.76], [3.5, 2.53, 50.16], [3.29, 4.63, 50.83], [5.4, 1.64, 50.87], [7.9, 5.67, 50.16], [1.99, 1.42, 48.92], [4.28, 5.38, 48.89], [6.44, 2.18, 48.89], [6.41, 4.51, 48.69], [3.24, 2.16, 47.01], [3.14, 4.67, 46.97], [5.54, 1.44, 46.9], [7.57, 5.42, 46.92], [6.48, 2.29, 45.01], [6.66, 4.58, 44.97], [2.03, 1.55, 44.91], [4.36, 5.3, 44.88], [5.36, 1.42, 43.21], [7.66, 5.4, 43.09], [3.24, 2.27, 43.07], [3.14, 4.55, 42.96], [6.59, 2.17, 41.29], [6.45, 4.68, 41.26], [2.23, 1.44, 41.19], [4.25, 5.43, 41.16], [3.16, 2.29, 39.29], [3.34, 4.58, 39.25], [5.35, 1.55, 39.19], [7.69, 5.3, 39.16], [2.04, 1.42, 37.49], [4.34, 5.4, 37.37], [6.56, 2.27, 37.35], [6.46, 4.55, 37.24], [3.26, 2.17, 35.57], [3.13, 4.68, 35.54], [5.56, 1.44, 35.47], [7.58, 5.43, 35.44], [6.5, 2.3, 33.57], [6.64, 4.59, 33.54], [2.05, 1.53, 33.47], [4.35, 5.3, 33.45], [5.44, 1.47, 31.74], [7.59, 5.48, 31.65], [3.3, 2.21, 31.61], [3.01, 4.48, 31.64], [6.64, 2.33, 29.8], [6.51, 4.78, 29.76], [2.25, 1.38, 29.77], [4.32, 5.37, 30.1]], "relaxed_positions_A": [[4.42, 3.14, 7.1], [6.49, 4.61, 6.73], [2.34, 1.65, 6.73], [7.74, 3.14, 8.58], [5.55, 1.52, 8.73], [3.29, 4.76, 8.74], [3.32, 0.01, 8.59], [2.23, 1.61, 10.54], [6.62, 4.67, 10.54], [4.42, 3.14, 10.64], [7.74, 3.14, 12.49], [3.31, 4.67, 12.52], [5.53, 1.6, 12.52], [6.64, 0.0, 14.38], [6.64, 4.69, 14.4], [2.2, 1.58, 14.4], [4.42, 3.14, 14.43], [5.57, 1.55, 16.29], [3.28, 4.72, 16.29], [7.74, 3.14, 16.31], [0.0, 0.0, 18.24], [2.18, 1.58, 18.27], [6.66, 4.69, 18.27], [3.32, 0.0, 20.13], [3.3, 4.72, 20.15], [5.54, 1.55, 20.15], [1.1, 3.14, 20.18], [6.63, 4.74, 22.04], [2.21, 1.53, 22.04], [8.84, 6.27, 22.06], [5.54, 6.27, 23.98], [5.54, 1.51, 24.03], [3.33, 4.7, 23.96], [4.39, 3.18, 25.86], [2.23, 1.54, 25.89], [6.61, 4.69, 25.88], [2.26, 6.19, 25.89], [3.3, 4.65, 27.77], [5.45, 1.49, 27.7], [5.46, 6.19, 27.78], [3.51, 2.52, 50.18], [3.29, 4.63, 50.85], [5.41, 1.63, 50.89], [7.9, 5.66, 50.18], [2.0, 1.41, 48.94], [4.28, 5.37, 48.91], [6.44, 2.17, 48.91], [6.41, 4.5, 48.71], [3.25, 2.16, 47.03], [3.14, 4.67, 46.99], [5.55, 1.44, 46.92], [7.58, 5.41, 46.94], [6.48, 2.29, 45.03], [6.66, 4.57, 44.99], [2.04, 1.54, 44.93], [4.37, 5.3, 44.9], [5.36, 1.41, 43.23], [7.67, 5.4, 43.11], [3.24, 2.26, 43.09], [3.14, 4.55, 42.98], [6.59, 2.16, 41.31], [6.46, 4.68, 41.28], [2.24, 1.44, 41.21], [4.26, 5.42, 41.18], [3.16, 2.29, 39.31], [3.34, 4.57, 39.27], [5.36, 1.54, 39.21], [7.69, 5.3, 39.18], [2.04, 1.41, 37.51], [4.34, 5.4, 37.39], [6.56, 2.26, 37.37], [6.46, 4.55, 37.25], [3.27, 2.16, 35.59], [3.13, 4.68, 35.56], [5.56, 1.44, 35.49], [7.58, 5.42, 35.46], [6.51, 2.3, 33.6], [6.65, 4.59, 33.55], [2.05, 1.52, 33.49], [4.36, 5.29, 33.47], [5.44, 1.47, 31.75], [7.59, 5.48, 31.66], [3.3, 2.22, 31.63], [3.02, 4.48, 31.65], [6.63, 2.33, 29.83], [6.5, 4.77, 29.77], [2.24, 1.37, 29.79], [4.31, 5.37, 30.09]], "largest_force_eV_per_A": 0.021}, "notes_on_the_results": {"warnings": ["r²SCAN all but closes Cu₂SnS₃'s gap, so its edges are less sure."]}, "run_times": ["structure search with the learned potential PET-MAD and D3 (88 atoms): 108 s on 16 vCPUs (Intel Xeon).", "r²SCAN+rVV10 potentials and edges of a bulk crystal in our DFT code, 2 runs (12 to 20 atoms): 9 to 27 s each on 16 vCPUs (AMD EPYC, Intel Xeon).", "HSE06 band edges of a bulk crystal in our DFT code (20 atoms): 35 s on 60 vCPUs (AMD EPYC).", "HSE06 band edges of a bulk crystal in our DFT code (12 atoms): 27 s on 16 vCPUs (AMD EPYC).", "r²SCAN+rVV10 relaxation of a slab in our DFT code, 5 runs (40 to 88 atoms): 48 to 440 s each on 16 vCPUs (Intel Xeon).", "r²SCAN+rVV10 single point of a slab in our DFT code, 5 runs (40 to 88 atoms): 24 to 381 s each on 16 vCPUs (Intel Xeon)."]}